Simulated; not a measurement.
{"material": "P4₂/mnm TaO₂(110) on P3₁21 Te(10-10)", "family": "metals on semiconductors and insulators", "design": {"substrate": "Te", "film": "TaO2", "fit": 1}, "method": "One abrupt interface between two stoichiometric slabs in vacuum, at 0 K, with the film strained to the substrate. Indices are on the axes of each space group's standard setting. Each crystal was relaxed beforehand in r²SCAN+rVV10 in VASP. The learned potential PET-MAD ranked its faces and endings, and with D3 chose the arrangement, and but for magnetic metals and some other magnets set the film's thinning and inner displacements and each slab's far face, which DFT holds as they are. r²SCAN+rVV10 in our DFT code (PAW, 480 eV, dipole correction) relaxed up to 6 Å on each side of the interface, and the same atoms of each slab alone, for up to three pairs of endings. The values are those of the pair with the highest work of separation less the cost of its two cuts, which is the potential's less what the bare slabs gain in DFT. Band edges are those of the unstrained bulk crystals in HSE06, plus any spin–orbit shift from r²SCAN in VASP, lined up by the atoms' potentials in each slab's middle, and followed to the interface along any field there.", "check_against_measurements": {"summary": "The barriers were compared with published measurements on 249 pairs, whatever face was measured and with a pair's two barriers related by its measured gap, and were 0.45 eV off for electrons and 0.53 for holes (root mean square), with the largest misses on wide gaps. Their differences between two substrates under one metal beat predicting none, though for electrons only narrowly without the gaps of over 5 eV, but those between two metals on one substrate didn't: they were 0.44 eV off against 0.38, though 70% of those measured at 0.2 eV or more had the right sign. The works were compared with those of 62 pairs, mostly from liquid drops on ceramics or glass and then raised by 28% (the median by which the solid metals' calculated surface energies exceed their liquids' measured surface tensions), and were 0.76 J/m² too high on average, most of all on nitrides, SiC and diamond, and their differences were worse than predicting none (1.04 against 0.54 J/m²). The dipole is unchecked. Where two metals' barriers were calculated to differ by 0.65 eV or more, the measured difference was typically a third of that, so a ranking of metals is the calculation's, and may not hold in real contacts. The 25 electron barriers that were calculated at 0.6 eV or less, with 1.5 eV or more for holes, were 0.5 eV too low on average. About a fifth of the library was added after this comparison: most of its magnets, ordered alloys and semimetals, every crystal of over 24 atoms, and those with Pr, Nd or a noble gas. Eleven electron barriers with those metals, seven of them Cr's, were then 0.77 eV off, or 0.43 without Cr on BN, which was 2.2 eV too low. Three more were stopped unfinished.", "properties": {"electron barrier": {"bar": "missed, with an error in a change of substrate of 0.63 eV, against a bar of 0.40 and 1.31 for predicting no change", "least_change_taken_as_resolved": "0.65 eV"}, "hole barrier": {"bar": "missed, with an error in a change of substrate of 0.80 eV, against a bar of 0.40 and 1.71 for predicting no change", "least_change_taken_as_resolved": "0.8 eV"}}, "failed": {"a barrier's change between two metals on one substrate": "an error of 0.44 eV, against a bar of 0.40 and 0.38 for predicting no change", "work of separation": "an error in a change of 1.04 J/m², against a bar of 0.45 and 0.54 for predicting no change"}}, "known_limit": "Against measurements of liquid metals on crystals with a gap, this method's works of separation did worse than predicting no change. They are those of ideal, clean faces, and can be many times the measured ones, above all on diamond, SiC and nitrides.", "warnings": ["Nothing tests how far the two crystals would react in time, or whether this interface could be grown. Other faces, endings or oxygen contents can give very different values."], "caution": "Some of these results are doubtful; see the notes after them.", "substrate": {"formula": "Te", "space_group": "P3_121", "lattice_lengths_A": [4.467, 4.467, 5.95], "face": "(10-10)", "cells_in_the_ending": 1, "outer_planes_before_relaxing": "Te, Te at 1.0 Å, Te at 2.1 Å", "hse06_gap_eV": 0.41, "r2scan_rvv10_gap_without_spin_orbit_coupling_eV": 0.34, "spin_orbit_coupling_included": true, "bare_ionisation_energy_eV": 4.7, "bare_electron_affinity_eV": 4.29}, "film": {"formula": "TaO2", "space_group": "P4_2/mnm", "lattice_lengths_A": [4.948, 4.948, 2.853], "face": "(110)", "cells_in_the_ending": 1, "outer_planes_before_relaxing": "O, Ta₂O₂ at 1.5 Å", "on_the_relaxed_bare_face": "each element's outermost atom lies at a depth of 0.0 Å for O and 1.1 Å for Ta", "note": "The lattice lengths are the unstrained crystal's, and the bare levels the strained film's.", "bare_work_function_eV": 3.98}, "fit": "4 cells of TaO₂(110) on 3 of Te(10-10), with [001] along [0001], in 79.7 Å² and 150 atoms; the film is strained by +4.3% and −4.2% in the plane and −0.5% along its normal", "values": {"electron_barrier_eV": 0.48, "hole_barrier_eV": -0.07, "work_of_separation_J_per_m2": 0.86, "shortest_distance_across_A": 2.7, "interface_dipole_eV": -0.79}, "standard_errors": {"electron_barrier_eV": 0.2, "hole_barrier_eV": 0.2, "interface_dipole_eV": 0.2}, "definitions": {"electron_barrier_eV": "The substrate's conduction edge less the Fermi level.", "hole_barrier_eV": "The Fermi level less the substrate's valence edge.", "work_of_separation_J_per_m2": "The energy to part the interface into two relaxed slabs, with the film still strained.", "shortest_distance_across_A": "The shortest distance between an atom of the substrate and one of the film.", "interface_dipole_eV": "How far joining raises the film's levels against the substrate's, from where a common vacuum level puts them.", "standard_errors": "Rough allowances for tied endings, a field in a slab, charge in r²SCAN's bands or a semimetal's gap on the k-mesh. They aren't statistical, and leave out the method's own error."}, "search": ["the learned potential PET-MAD, with D3's dispersion, relaxed 32 placings, and has a work of separation of 1.04 J/m² for this one", "Te ends, before relaxing and in one cell of its face, in Te, Te at 1.0 Å, Te at 2.1 Å", "TaO₂ ends, before relaxing and in one cell of its face, in O, Ta₂O₂ at 1.5 Å"], "other_endings": [], "bonding": "shortest distance across 2.70 Å (Ta–Te, the film's atom first); contacts within 1.17 times their covalent radii and 0.7 Å of both atoms' shortest: Ta–Te 6.3 per nm² at 2.70–3.41 Å", "structure": {"cell_A": [[0.0, 5.95, 0.0], [-13.4, 0.0, 0.0], [0.0, 0.0, 50.4]], "symbols": "Te Te Te Te Te Te Te Te Te Te Te Te Te Te Te Te Te Te Te Te Te Te Te Te Te Te Te Te Te Te Te Te Te Te Te Te Te Te Te Te Te Te Te Te Te Te Te Te Te Te Te Te Te Te O Ta Ta O O O O Ta Ta O O O O Ta Ta O O O O Ta Ta O O O O Ta Ta O O O O Ta Ta O O O O Ta Ta O O O O Ta Ta O O O O Ta Ta O O O O Ta Ta O O O O Ta Ta O O O O Ta Ta O O O O Ta Ta O O O O Ta Ta O O O O Ta Ta O O O O Ta Ta O O O", "substrate_atoms": 54, "positions_from_the_learned_potential_A": [[-6.18, 5.84, 6.77], [-7.86, 1.9, 7.68], [-6.12, 3.88, 8.8], [-8.36, 5.94, 10.69], [-5.65, 1.98, 11.71], [-8.34, 3.97, 12.73], [-6.11, 0.0, 14.55], [-7.88, 1.98, 15.57], [-6.11, 3.97, 16.6], [-8.34, 0.0, 18.42], [-5.65, 1.98, 19.44], [-8.34, 3.97, 20.47], [-6.11, 0.0, 22.28], [-7.88, 1.98, 23.31], [-6.14, 3.93, 24.35], [-8.78, 5.71, 26.33], [-5.72, 1.75, 26.94], [-7.73, 3.4, 29.52], [-1.72, 5.84, 6.77], [-3.4, 1.9, 7.68], [-1.65, 3.88, 8.8], [-3.89, 5.94, 10.69], [-1.18, 1.98, 11.71], [-3.87, 3.97, 12.73], [-1.64, 0.0, 14.55], [-3.42, 1.98, 15.57], [-1.64, 3.97, 16.6], [-3.87, 0.0, 18.42], [-1.18, 1.98, 19.44], [-3.87, 3.97, 20.47], [-1.64, 0.0, 22.28], [-3.42, 1.98, 23.31], [-1.56, 3.97, 24.27], [-3.82, 5.79, 26.02], [-0.97, 1.75, 29.31], [-3.9, 3.67, 27.8], [-10.65, 5.84, 6.77], [-12.33, 1.9, 7.68], [-10.58, 3.88, 8.8], [-12.83, 5.94, 10.69], [-10.12, 1.98, 11.71], [-12.81, 3.97, 12.73], [-10.57, 0.0, 14.55], [-12.35, 1.98, 15.57], [-10.57, 3.97, 16.6], [-12.81, 0.0, 18.42], [-10.12, 1.98, 19.44], [-12.81, 3.97, 20.47], [-10.57, 0.0, 22.28], [-12.35, 1.98, 23.31], [-10.43, 4.21, 24.58], [-12.88, 1.08, 25.91], [-10.56, 1.8, 27.13], [-0.8, 4.72, 29.15], [-7.63, 4.78, 43.63], [-4.22, 4.77, 42.18], [-7.42, 0.32, 42.44], [-5.4, 0.31, 42.92], [-2.82, 0.31, 42.36], [-7.5, 4.79, 40.97], [-4.39, 4.79, 40.31], [-7.66, 4.79, 38.91], [-4.31, 0.32, 38.84], [-2.34, 0.33, 39.01], [-6.29, 0.33, 38.89], [-4.31, 4.79, 37.46], [-7.66, 4.79, 36.89], [-4.28, 4.66, 35.42], [-7.58, 0.43, 35.41], [-5.63, 0.28, 35.52], [-3.0, 0.36, 35.51], [-7.66, 4.82, 34.05], [-4.33, 4.94, 33.46], [-7.67, 4.67, 32.06], [-4.42, 0.33, 31.89], [-2.45, 0.32, 32.07], [-6.42, 0.35, 31.79], [-4.35, 4.7, 30.89], [-0.93, 4.78, 43.63], [-10.92, 4.77, 42.18], [-0.72, 0.32, 42.44], [-12.1, 0.31, 42.92], [-9.52, 0.31, 42.36], [-0.8, 4.79, 40.97], [-11.09, 4.79, 40.31], [-0.96, 4.79, 38.91], [-11.01, 0.32, 38.84], [-9.04, 0.33, 39.01], [-12.99, 0.33, 38.89], [-11.01, 4.79, 37.46], [-0.96, 4.79, 36.89], [-11.08, 4.9, 35.44], [-1.04, 0.22, 35.41], [-12.49, 0.46, 35.49], [-9.53, 0.19, 35.49], [-0.97, 4.8, 33.89], [-11.04, 4.85, 33.45], [-0.96, 4.92, 31.85], [-10.92, 0.31, 31.94], [-8.93, 0.35, 31.83], [-12.88, 0.34, 32.12], [-10.98, 4.73, 30.83], [-7.63, 1.81, 43.63], [-4.22, 1.8, 42.18], [-7.42, 3.3, 42.44], [-5.4, 3.28, 42.92], [-2.82, 3.29, 42.36], [-7.5, 1.81, 40.97], [-4.39, 1.81, 40.31], [-7.66, 1.81, 38.91], [-4.31, 3.3, 38.84], [-2.34, 3.3, 39.01], [-6.29, 3.3, 38.89], [-4.31, 1.81, 37.46], [-7.66, 1.81, 36.89], [-4.35, 1.94, 35.42], [-7.76, 3.17, 35.4], [-5.82, 3.4, 35.49], [-2.81, 3.22, 35.5], [-7.66, 1.78, 33.89], [-4.37, 1.66, 33.46], [-7.68, 1.99, 31.86], [-4.24, 3.3, 32.22], [-2.28, 3.33, 32.14], [-6.2, 3.32, 32.4], [-4.34, 1.91, 30.87], [-0.93, 1.81, 43.63], [-10.92, 1.8, 42.18], [-0.72, 3.3, 42.44], [-12.1, 3.28, 42.92], [-9.52, 3.29, 42.36], [-0.8, 1.81, 40.97], [-11.09, 1.81, 40.31], [-0.96, 1.81, 38.91], [-11.01, 3.3, 38.84], [-9.04, 3.3, 39.01], [-12.99, 3.3, 38.89], [-11.01, 1.81, 37.46], [-0.96, 1.81, 36.89], [-10.94, 1.69, 35.44], [-0.86, 3.42, 35.39], [-12.31, 3.22, 35.44], [-9.71, 3.37, 35.47], [-0.98, 1.8, 34.07], [-10.97, 1.73, 33.44], [-0.97, 1.72, 32.03], [-11.09, 3.29, 32.06], [-9.16, 3.32, 32.41], [-13.04, 3.31, 32.14], [-11.0, 1.85, 30.83]], "relaxed_positions_A": [[-6.18, 5.84, 6.77], [-7.86, 1.9, 7.68], [-6.12, 3.88, 8.8], [-8.36, 5.94, 10.69], [-5.65, 1.98, 11.71], [-8.34, 3.97, 12.73], [-6.11, 0.0, 14.55], [-7.88, 1.98, 15.57], [-6.11, 3.97, 16.6], [-8.34, 0.0, 18.42], [-5.65, 1.98, 19.44], [-8.34, 3.97, 20.47], [-6.11, 0.0, 22.28], [-7.88, 1.98, 23.31], [-6.12, 3.94, 24.33], [-8.72, 5.76, 26.31], [-5.64, 1.76, 27.1], [-7.7, 3.53, 29.47], [-1.72, 5.84, 6.77], [-3.4, 1.9, 7.68], [-1.65, 3.88, 8.8], [-3.89, 5.94, 10.69], [-1.18, 1.98, 11.71], [-3.87, 3.97, 12.73], [-1.64, 0.0, 14.55], [-3.42, 1.98, 15.57], [-1.64, 3.97, 16.6], [-3.87, 0.0, 18.42], [-1.18, 1.98, 19.44], [-3.87, 3.97, 20.47], [-1.64, 0.0, 22.28], [-3.42, 1.98, 23.31], [-1.59, 3.97, 24.26], [-3.85, 5.81, 26.01], [-1.08, 1.51, 29.25], [-3.73, 3.67, 27.78], [-10.65, 5.84, 6.77], [-12.33, 1.9, 7.68], [-10.58, 3.88, 8.8], [-12.83, 5.94, 10.69], [-10.12, 1.98, 11.71], [-12.81, 3.97, 12.73], [-10.57, 0.0, 14.55], [-12.35, 1.98, 15.57], [-10.57, 3.97, 16.6], [-12.81, 0.0, 18.42], [-10.12, 1.98, 19.44], [-12.81, 3.97, 20.47], [-10.57, 0.0, 22.28], [-12.35, 1.98, 23.31], [-10.41, 4.23, 24.57], [-12.83, 1.07, 25.88], [-10.51, 1.83, 27.11], [-0.46, 4.66, 29.08], [-7.53, 4.97, 43.63], [-4.11, 4.96, 42.19], [-7.32, 0.51, 42.45], [-5.29, 0.5, 42.92], [-2.72, 0.5, 42.36], [-7.39, 4.97, 40.98], [-4.28, 4.98, 40.32], [-7.55, 4.98, 38.92], [-4.21, 0.51, 38.85], [-2.23, 0.52, 39.01], [-6.18, 0.52, 38.89], [-4.21, 4.97, 37.46], [-7.56, 4.97, 36.89], [-4.15, 4.85, 35.43], [-7.46, 0.66, 35.39], [-5.51, 0.47, 35.47], [-2.9, 0.57, 35.47], [-7.56, 5.0, 34.02], [-4.22, 5.05, 33.43], [-7.56, 4.84, 32.09], [-4.34, 0.64, 31.98], [-2.39, 0.47, 32.06], [-6.3, 0.5, 31.76], [-4.24, 5.06, 30.79], [-0.83, 4.97, 43.63], [-10.81, 4.96, 42.19], [-0.62, 0.51, 42.45], [-11.99, 0.5, 42.92], [-9.42, 0.5, 42.36], [-0.69, 4.97, 40.98], [-10.98, 4.98, 40.32], [-0.85, 4.98, 38.92], [-10.91, 0.51, 38.85], [-8.93, 0.52, 39.01], [-12.88, 0.52, 38.89], [-10.91, 4.97, 37.46], [-0.86, 4.97, 36.89], [-10.97, 5.11, 35.43], [-0.95, 0.36, 35.38], [-12.4, 0.64, 35.5], [-9.42, 0.38, 35.47], [-0.82, 4.99, 33.81], [-10.93, 5.06, 33.42], [-0.84, 5.19, 31.77], [-10.77, 0.58, 31.95], [-8.81, 0.5, 31.73], [-12.74, 0.54, 32.0], [-10.86, 5.0, 30.79], [-7.53, 1.99, 43.63], [-4.11, 1.98, 42.19], [-7.32, 3.48, 42.45], [-5.29, 3.47, 42.92], [-2.72, 3.48, 42.36], [-7.39, 2.0, 40.98], [-4.28, 2.0, 40.32], [-7.55, 2.0, 38.92], [-4.21, 3.48, 38.85], [-2.23, 3.49, 39.01], [-6.18, 3.49, 38.89], [-4.21, 2.0, 37.46], [-7.56, 2.0, 36.89], [-4.26, 2.15, 35.44], [-7.66, 3.34, 35.39], [-5.7, 3.62, 35.45], [-2.71, 3.37, 35.4], [-7.54, 2.0, 33.84], [-4.24, 2.01, 33.44], [-7.57, 2.18, 31.8], [-4.12, 3.62, 31.95], [-2.18, 3.51, 32.02], [-6.06, 3.5, 32.3], [-4.24, 2.1, 30.79], [-0.83, 1.99, 43.63], [-10.81, 1.98, 42.19], [-0.62, 3.48, 42.45], [-11.99, 3.47, 42.92], [-9.42, 3.48, 42.36], [-0.69, 2.0, 40.98], [-10.98, 2.0, 40.32], [-0.85, 2.0, 38.92], [-10.91, 3.48, 38.85], [-8.93, 3.49, 39.01], [-12.88, 3.49, 38.89], [-10.91, 2.0, 37.46], [-0.86, 2.0, 36.89], [-10.85, 1.87, 35.43], [-0.76, 3.64, 35.37], [-12.2, 3.43, 35.42], [-9.61, 3.55, 35.44], [-0.86, 1.95, 34.02], [-10.88, 1.96, 33.43], [-0.86, 1.92, 32.08], [-10.97, 3.56, 31.96], [-9.06, 3.5, 32.41], [-12.92, 3.48, 32.08], [-10.88, 2.07, 30.79]], "largest_force_eV_per_A": 0.076}, "notes_on_the_results": {"warnings": ["The Fermi level has reached r²SCAN's own valence band, whose carriers hold it back, so the barriers are less sure. The edges are read just behind the relaxed atoms.", "A negative barrier's size isn't reliable, since the edges were corrected after the charge had settled, and the k-mesh misses the band's extremum. It means that there is little or no barrier, and that the other is about the gap.", "The joined cell has rearranged, moving an atom of Te in Te by 2.1 Å, and another search could end elsewhere.", "The crystals have begun to react or mix, and the values include that. These atoms have lost at least half of their shortest bonds to their own crystal, and are bonded to the other: 1 Te of Te (from Te to Ta).", "Alone, the slab of TaO₂ has rearranged, moving an atom of O by 1.2 Å. Its bare levels are that slab's, and the work is measured against it."]}, "run_times": ["structure search with the learned potential PET-MAD and D3 (150 atoms): 241 s on 16 vCPUs (Intel Xeon).", "r²SCAN+rVV10 potentials and edges of a bulk crystal in our DFT code (3 atoms): 4 s on 16 vCPUs (AMD EPYC).", "HSE06 band edges of a bulk crystal in our DFT code (3 atoms): 7 s on 16 vCPUs (AMD EPYC).", "r²SCAN+rVV10 relaxation of a slab in our DFT code, 4 runs (54 to 150 atoms): 177 to 2,466 s each on 16 vCPUs (AMD EPYC, Intel Xeon).", "r²SCAN+rVV10 single point of a slab in our DFT code (150 atoms): 383 s on 60 vCPUs (AMD EPYC).", "r²SCAN+rVV10 single point of a slab in our DFT code, 2 runs (54 to 96 atoms): 100 to 108 s each on 16 vCPUs (AMD EPYC)."]}